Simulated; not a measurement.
{"property": "nucleation of a metal on a surface: a small cluster, flat against heaped", "metal": "Au", "atoms": 5, "substrate": "a free monolayer of MoS₂, with one top S in 16 missing", "series": ["Au clusters on a free monolayer of MoS₂, with one top S in 16 missing, by the number of atoms", "Clusters of 5 atoms on a free monolayer of MoS₂, with one top S in 16 missing, by the metal", "Clusters of 5 Au atoms, by the substrate"], "slab": "The sheet has the bulk crystal's lattice, and one atom is held so that it can't drift. Its cell has 47 atoms.", "method": "Plane-wave PAW DFT, with a dipole correction, a 2×2 k-mesh and 0.03 eV of Gaussian smearing, from which the energies are extrapolated to none. r²SCAN+rVV10 (cutoff 450 eV) chose the structures. PBEsol (420 eV) and rev-vdW-DF2 (420 eV) relaxed those again wherever they give a value, with no wider search. All are on r²SCAN+rVV10's lattice. In the DFT code each final energy had a search for lower electronic states with collinear spins, which doesn't try every magnetic order. There is no spin–orbit, zero-point or thermal term, and no vibrations were calculated. The free atom is in each method's lowest state, which needn't be the real atom's.", "search": "The learned potentials PET-MAD-S v1.6.0 and PET-OMat-S v1.0.0 (with D3) and a third one relaxed 502 random, grown and altered starts, and any that split or came within 4.3 Å of its periodic image was dropped. r²SCAN+rVV10 at 450 eV on a 1×1 k-mesh shifted off Γ began to relax 14 of their low structures, and went on with 3, of which 1 had the full settings. A potential also chose some of the relaxations' steps, but every structure here ends on DFT's own forces (at most 0.06 eV/Å, or 0.08 in the other relaxed methods).", "definitions": "A cluster is heaped if an atom sits on top of others, or stands over 1.2 Å above one and clearly further from the slab, so an upright one counts. Any other is called flat, and can be tilted, puckered or even three-dimensional. Either may be a saddle. One under which a bond of the slab has parted counts apart, as reacted. Reactions, alloying and defects weren't searched for. But for their difference, the energies are of the lower of flat and heaped, and a positive binding is a gain.", "known_errors": "This method missed our own marks against measurements. In r²SCAN+rVV10, dimers' binding on metals had a median error of 47% (0.09 eV; always guessing the measured median gives 34%), too strong in 6 of 14, with the right sign in 10 of 11 changes over 0.1 eV. Lone atoms' binding, nearly all on metals, had a median error of 26% (0.53 eV; always guessing the measured median gives 15%), too strong in 21 of 26, with the right sign in 48 of 62 changes over 0.1 eV. Whether the flat cluster of six is the lower gave the observed wetting in 50 of 59 pairs, and wrongly said 'wets' in 9 and 'does not wet' in 0, while guessing that metals alone are wetted gets 50. No nitride, silica or passivated face was among these. A search of twice the effort from another seed, on 25 random pairs of this sort, ended over 0.1 eV lower for 8 of 129 structures and as much higher for 1 (by at most 1.2 eV, or 11% of that one's binding against free atoms). It found 6 forms that the first hadn't, and missed 3. With a denser mesh (and a metal one layer thicker) or a wider sheet, the binding per atom of 12 clusters of four against free atoms moved by at most 0.09 eV (2%). Heaped less flat moved by at most 0.11 eV (10% of its mean size), but for one case whose new search missed the lowest heap, by 2.0 eV.", "doubts": ["The lone adatom sits in the cell's one vacancy, so a binding against lone adatoms or smaller clusters sets one cluster on one vacancy against parts that each have their own. It's far weaker than the binding of an atom that arrives over the perfect sheet, and a negative value doesn't mean that the atoms repel."], "energies_eV": {"binding per atom, against lone adatoms": {"r²SCAN+rVV10": -0.45, "PBEsol": -0.42, "rev-vdW-DF2": -0.37}, "binding of the last atom, against a lone adatom": {"r²SCAN+rVV10": -0.07, "PBEsol": -0.18, "rev-vdW-DF2": -0.14}, "energy per atom over the bulk metal": {"r²SCAN+rVV10": 1.02, "PBEsol": 0.93, "rev-vdW-DF2": 0.85}, "binding per atom, against free atoms": {"r²SCAN+rVV10": 2.8, "PBEsol": 2.8, "rev-vdW-DF2": 2.52}, "binding against two clusters, of 3 and 2 atoms": {"r²SCAN+rVV10": -0.04, "PBEsol": -0.02, "rev-vdW-DF2": -0.22}}, "agreement_on_the_sign": {"binding per atom, against lone adatoms": "all 3 methods agree"}, "forms_not_found": {"flat": "Of the flat structures that r²SCAN+rVV10 followed, 2 became heaped."}, "structures_in_r²SCAN+rVV10": {"surface_cell_ang": [[12.69, 0.0], [-6.35, 10.99]], "heaped": {"shape": "planar", "raised_atoms": 2, "distances_between_neighbours_ang": [2.55, 2.55, 2.62, 2.67, 2.76, 2.81, 3.08], "each_atom's_nearest_in_the_slab_ang": ["S 2.27", "Mo 2.73, Mo 2.78, Mo 2.86, S 3.13", "S 2.41", "S 4.46", "S 4.81"], "heights_over_the_clean_slab's_highest_atom_but_H_ang": [2.14, 0.51, 2.12, 3.31, 4.67], "largest_move_of_a_slab_atom_but_H_ang": 0.12, "bader_charge_e": -0.22, "atoms'_Hirshfeld_moments_muB": [0.0, 0.1, 0.0, 0.0, 0.0], "moment_of_the_cell_muB": 1.0, "highest_filled_and_lowest_empty_level_on_the_mesh_from_the_vacuum_eV": [-4.71, -4.37], "binding_within_the_cluster_lifted_off_and_frozen_eV": 9.11, "binding_of_that_frozen_cluster_to_the_slab_eV": 4.9, "distance_to_its_periodic_image_ang": 7.9, "atoms_from_its_middle_ang": ["Au -1.04 1.74 -0.41", "Au 0.21 -0.57 -2.04", "Au 1.41 -2.33 -0.43", "Au 0.29 -0.38 0.76", "Au -0.87 1.54 2.12"], "nearest_slab_atoms_ang": ["S -1.30 2.15 -2.63", "S 1.85 -3.33 -2.58", "Mo -1.32 0.30 -4.13", "Mo 0.23 -2.41 -4.12", "Mo 1.88 0.37 -4.16", "S -2.88 -0.60 -2.56", "S -1.33 -3.31 -2.55", "S 1.86 2.15 -2.57", "S 3.42 -0.56 -2.58"]}}, "lone_adatom": {"binding_against_the_free_atom_eV": {"r²SCAN+rVV10": 3.25, "PBEsol": 3.22, "rev-vdW-DF2": 2.89}, "in_r²SCAN+rVV10": {"each_atom's_nearest_in_the_slab_ang": ["Mo 2.70, Mo 2.74, Mo 2.74"], "heights_over_the_clean_slab's_highest_atom_but_H_ang": [0.39], "largest_move_of_a_slab_atom_but_H_ang": 0.15, "bader_charge_e": -0.21, "atoms'_Hirshfeld_moments_muB": [0.1], "moment_of_the_cell_muB": 1.0, "highest_filled_and_lowest_empty_level_on_the_mesh_from_the_vacuum_eV": [-4.86, -4.58]}}, "free_atom's_unpaired_electrons": {"r²SCAN+rVV10": 1.0, "PBEsol": 1.0, "rev-vdW-DF2": 1.0, "HSE06+D3(BJ)": 1.0}, "bulk_metal_cohesive_energy_eV": {"r²SCAN+rVV10": 3.82, "PBEsol": 3.73, "rev-vdW-DF2": 3.37}, "clean_slab_in_r²SCAN+rVV10": {"band_edges_from_the_vacuum_on_a_3x3_mesh_through_Gamma_eV": [-6.02, -4.85]}, "other_runs": "Those of the lone adatom, the clean slab and the other references are in this pair's record of two atoms, and each smaller cluster's in its own.", "run_times": ["relaxations with a learned potential, and not DFT, 4 runs (52 atoms): 1 to 25 s each on one shared H100.", "search for a cluster's structures on the learned potential PET-MAD-S v1.6.0 (52 atoms): 205 s on 8 vCPUs (AMD EPYC).", "search for a cluster's structures on the learned potential PET-OMat-S v1.0.0 (52 atoms): 168 s on 8 vCPUs (AMD EPYC).", "r²SCAN+rVV10 points of a first look at a cluster (first steps chosen on PET-MAD-S v1.6.0, corrected to them), in the DFT code, 4 runs (52 atoms): 62 to 312 s each on 8 vCPUs (AMD EPYC, AMD EPYC 9755, Intel Xeon).", "r²SCAN+rVV10 points of a first look at a cluster (first steps chosen on PET-OMat-S v1.0.0, corrected to them), in the DFT code, 3 runs (52 atoms): 95 to 297 s each on 8 vCPUs (AMD EPYC, Intel Xeon).", "r²SCAN+rVV10 points of a first look at a cluster, in the DFT code, 7 runs (52 atoms): 66 to 179 s each on 8 vCPUs (AMD EPYC, Intel Xeon).", "r²SCAN+rVV10 points that relax a cluster (first steps chosen on PET-MAD-S v1.6.0, corrected to them), in the DFT code, 2 runs (52 atoms): 66 to 99 s each on 8 vCPUs (AMD EPYC, Intel Xeon).", "r²SCAN+rVV10 points that relax a cluster (first steps chosen on PET-OMat-S v1.0.0, corrected to them), in the DFT code (52 atoms): 33 s on 8 vCPUs (AMD EPYC).", "r²SCAN+rVV10 points that relax a cluster, with the search for lower states (first steps chosen on PET-MAD-S v1.6.0, corrected to them), in the DFT code (52 atoms): 268 s on 16 vCPUs (Intel Xeon).", "PBEsol points that relax a cluster, with the search for lower states (first steps chosen on PET-MAD-S v1.6.0, corrected to them), in the DFT code (52 atoms): 134 s on 16 vCPUs (Intel Xeon).", "rev-vdW-DF2 points that relax a cluster, with the search for lower states (first steps chosen on PET-MAD-S v1.6.0, corrected to them), in the DFT code (52 atoms): 223 s on 16 vCPUs (AMD EPYC 9755).", "r²SCAN+rVV10 single points of a cluster lifted off its slab, with the search for lower states, in the DFT code (5 atoms): 48 s on 8 vCPUs (AMD EPYC)."]}